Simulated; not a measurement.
{"material": "amorphous Mg₃₅Al₃₁Si₁₈Y₁₆ oxide", "family": "silicate, aluminate and oxynitride glasses", "design": {"Al": 31, "Mg": 35, "Sr": 0, "La": 0, "Y": 16, "Sc": 0, "Ta": 0, "Ti": 0, "nitrogen": 0}, "nominal_atomic_percent": {"Mg": 14.49, "Al": 12.84, "Si": 7.45, "Y": 6.62, "O": 58.59}, "method": "One small cell of this glass, which a learned potential quenched from the melt. r²SCAN in the DFT code relaxed the atoms without spin, in a cell whose volume the potential had set, and HSE06 was run on the result. A gap lies between a cell's highest filled and lowest empty levels at Γ, so tail and defect states count. The formation energy is from the elements' crystals and O₂ and N₂ molecules, with no correction. The quench is many orders of magnitude faster than any real melt's, and the glass has no hydrogen or pores, so a deposited film may be denser or lighter. This composition may crystallise or unmix when it is really melted.", "check_against_measurements": "None of these values has been checked against measurements.", "atoms_in_the_cell": {"Al": 10, "Mg": 12, "O": 48, "Si": 6, "Y": 6}, "shows_crystalline_order": false, "formation_energy_ev_per_atom": -3.125, "r2scan_gap_ev": 4.044, "hse06_gap_ev": 5.082, "relaxation": {"converged": true, "steps": 5, "energy_change_ev": -0.064, "largest_force_left_ev_per_angstrom": 0.067}, "structure_from_the_learned_potential": {"cubic_cell_side_angstrom": 10.07, "positions_angstrom": {"Al": [[9.773, 0.337, 9.563], [4.644, 6.138, 1.366], [6.177, 1.082, 6.053], [6.986, 6.813, 9.501], [5.435, 0.935, 3.375], [0.292, 3.508, 8.961], [7.63, 3.173, 4.158], [3.85, 4.563, 3.237], [3.178, 0.862, 5.837], [3.316, 8.464, 7.665]], "Mg": [[0.772, 8.606, 5.818], [0.321, 7.744, 8.875], [2.303, 4.013, 6.033], [7.969, 9.18, 4.082], [2.419, 0.521, 9.661], [0.764, 2.891, 4.125], [1.586, 6.466, 3.612], [4.404, 3.121, 8.285], [1.458, 4.753, 1.328], [7.052, 8.822, 1.27], [4.918, 8.512, 4.834], [6.329, 3.526, 1.251]], "O": [[6.319, 2.581, 9.549], [8.654, 1.063, 0.647], [4.595, 1.45, 6.908], [0.096, 1.649, 2.729], [6.369, 1.995, 4.533], [4.967, 1.994, 2.047], [9.927, 7.128, 6.978], [9.351, 9.841, 5.357], [7.03, 8.832, 9.299], [3.917, 9.542, 8.916], [4.152, 0.306, 4.442], [7.897, 6.084, 2.507], [0.701, 3.763, 7.21], [7.893, 2.971, 2.395], [3.924, 4.474, 4.944], [5.7, 6.816, 4.162], [8.618, 3.67, 8.314], [6.871, 4.982, 9.848], [3.502, 2.325, 9.895], [0.665, 1.696, 8.909], [9.989, 3.436, 0.762], [0.987, 4.877, 4.66], [6.96, 6.618, 7.704], [3.845, 5.631, 9.97], [0.882, 9.311, 0.221], [8.167, 7.268, 4.853], [1.396, 4.925, 9.448], [6.471, 9.464, 5.581], [2.297, 7.189, 8.444], [5.899, 7.237, 0.864], [6.049, 3.937, 7.437], [5.295, 4.738, 2.266], [4.33, 7.645, 6.52], [7.267, 4.82, 4.752], [7.373, 1.085, 7.326], [9.539, 9.533, 8.096], [8.887, 8.486, 2.245], [0.447, 6.31, 1.986], [3.153, 6.042, 2.483], [1.518, 8.313, 4.043], [8.761, 6.97, 0.093], [2.641, 0.75, 1.631], [2.726, 3.389, 2.303], [3.38, 4.761, 7.603], [2.332, 9.587, 6.669], [9.06, 2.912, 5.1], [6.454, 9.725, 2.843], [1.947, 2.044, 5.46]], "Si": [[3.438, 2.135, 1.456], [7.05, 3.827, 8.708], [9.067, 6.926, 1.709], [2.732, 5.648, 8.827], [9.183, 2.292, 1.603], [7.214, 6.288, 3.976]], "Y": [[0.943, 9.627, 2.469], [9.399, 5.138, 6.213], [5.27, 5.676, 6.289], [9.664, 1.494, 6.723], [7.958, 8.479, 6.984], [5.863, 0.492, 8.914]]}}, "structure_relaxed_by_dft": {"cubic_cell_side_angstrom": 10.07, "positions_angstrom": {"Al": [[9.794, 0.354, 9.564], [4.651, 6.141, 1.36], [6.154, 1.056, 6.052], [6.986, 6.806, 9.503], [5.425, 0.932, 3.372], [0.285, 3.52, 8.941], [7.63, 3.153, 4.182], [3.857, 4.564, 3.226], [3.165, 0.857, 5.837], [3.305, 8.458, 7.657]], "Mg": [[0.747, 8.608, 5.798], [0.334, 7.765, 8.873], [2.298, 4.031, 6.023], [7.955, 9.171, 4.092], [2.432, 0.51, 9.664], [0.762, 2.905, 4.144], [1.588, 6.485, 3.604], [4.408, 3.137, 8.287], [1.44, 4.747, 1.317], [7.072, 8.82, 1.263], [4.911, 8.493, 4.845], [6.353, 3.534, 1.245]], "O": [[6.323, 2.579, 9.563], [8.689, 1.058, 0.669], [4.582, 1.43, 6.917], [0.113, 1.679, 2.751], [6.354, 1.984, 4.541], [4.954, 1.998, 2.048], [9.932, 7.157, 6.984], [9.339, 9.849, 5.351], [7.033, 8.841, 9.298], [3.912, 9.523, 8.911], [4.16, 0.294, 4.452], [7.9, 6.08, 2.512], [0.704, 3.803, 7.198], [7.896, 2.96, 2.411], [3.927, 4.434, 4.93], [5.724, 6.811, 4.191], [8.609, 3.656, 8.307], [6.878, 4.979, 9.852], [3.516, 2.317, 9.887], [0.675, 1.714, 8.894], [9.975, 3.44, 0.76], [1.002, 4.882, 4.64], [6.947, 6.629, 7.704], [3.863, 5.619, 9.961], [0.893, 9.312, 0.212], [8.204, 7.243, 4.861], [1.409, 4.912, 9.445], [6.46, 9.44, 5.577], [2.295, 7.178, 8.446], [5.901, 7.247, 0.863], [6.051, 3.935, 7.454], [5.287, 4.724, 2.24], [4.286, 7.613, 6.499], [7.275, 4.81, 4.753], [7.346, 1.062, 7.328], [9.541, 9.556, 8.102], [8.896, 8.474, 2.259], [0.453, 6.307, 1.988], [3.179, 6.062, 2.503], [1.501, 8.331, 4.022], [8.761, 6.976, 0.097], [2.63, 0.769, 1.629], [2.727, 3.411, 2.277], [3.374, 4.77, 7.591], [2.314, 9.583, 6.667], [9.064, 2.907, 5.112], [6.464, 9.744, 2.82], [1.946, 2.055, 5.465]], "Si": [[3.433, 2.148, 1.446], [7.051, 3.82, 8.72], [9.069, 6.916, 1.71], [2.739, 5.644, 8.827], [9.193, 2.292, 1.618], [7.236, 6.282, 3.989]], "Y": [[0.924, 9.641, 2.468], [9.397, 5.168, 6.192], [5.275, 5.663, 6.285], [9.632, 1.479, 6.735], [7.948, 8.496, 7.006], [5.842, 0.488, 8.926]]}}, "run_times": ["a learned potential's quench at 7 K/ps in LAMMPS, 4 melts to a run, 4 runs (401 atoms): 3,348 to 4,242 s each on 4 vCPUs (AMD EPYC).", "a learned potential's quench of 6 small cells in LAMMPS (82 atoms): 258 s on 4 vCPUs (AMD EPYC).", "r²SCAN relaxation, 6 runs (80 to 82 atoms): 24 to 65 s each on 16 vCPUs (Intel Xeon).", "r²SCAN single point, 6 runs (80 to 82 atoms): 6 to 16 s each on 16 vCPUs (AMD EPYC, Intel Xeon).", "HSE06 single point, 6 runs (80 to 82 atoms): 12 to 26 s each on 16 vCPUs (AMD EPYC, Intel Xeon)."]}